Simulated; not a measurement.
{"series": "Thermal ALD from Rh(hfac)(CO)2 and N2H4", "what_changes": "the film or its face", "about": "These values are gathered from the members' own records, and the series may have further members that aren't given here. A pair of members is compared in the methods that have both. The methods disagree on it if two put it in opposite orders, each by more than any stated margin, and it's otherwise too close to tell if one is within that margin. Signs are counted likewise. A percentage is null where the mean size is within the margin. Agreement between methods doesn't show that they're right.", "quantities": [{"quantity": "the lowest temperature at which the film grows, limited or not, in K", "methods_and_checks": ["Our own mean-field simulations of thermal ALD on one face of the film, every 25 °C from 50 to 650 °C, with rate constants from plane-wave DFT: rev-vdW-DF2's structures and vibrations, and each functional's single points. Doses are 10 Pa of the precursor for 2 s and 100 Pa of each co-reactant for 10 s. optB88-vdW is close kin to rev-vdW-DF2, and RPBE has no dispersion, which can give a molecule a false barrier to landing. The model has only the film's own surface and buries free carbon only where a quantity says so, so it can miss the decomposition that ends a real window. It assumes that by-products never return, so that an uphill cycle can run, that a dose of Si or B limits itself, and that just one layer of a compound film can react in a cycle, and mixes freely. It also assumes that H and a co-reactant's own species don't crowd the precursor's, though in DFT's layers they do. Many windows rest on that, so a note gives rev-vdW-DF2's value with shared crowding where it differs. Each cycle has its own list of steps, whose choice can change a carbon-bearing precursor's growth hundreds of times, and decide whether there is any. A full layer can jam, since a step's products need their whole size in it, which can give a false lack of growth. Growth can be very sensitive to those sizes: making one residue 7% smaller cut one cycle's a hundredfold, and giving fragments that differ only in H their own sizes, in place of one, moved some onsets by over 200 K, in several functionals alike. Growth counts as the film's where it's near its composition, the precursor doesn't go on depositing with its residues, and no one foreign solid stays favoured, with over one atom a nm² of its foreign elements on the face, through all the doses (in unlimited growth, the precursor's) of the last cycle, or of most of the last ones where they swing. One usually is after some dose, so a real film may be impure. Growth doesn't count as self-limited where a longer dose of the precursor, or of a co-reactant with Al or Zn, was found to raise the deposit steeply, to several layers. All four functionals put every checked deposition from a halide, a carbonyl or RuO4 too far uphill, by about half of its enthalpy's mean size, so a lack of growth, or etching, may be false even where they agree. This model missed our pass mark against published processes (70% of each outcome right, and temperatures within 50 K, better than guessing their median and 75% in order). So did an earlier version, whose cases guided its changes. It ran at its own doses, on flat faces, and is fitted to no case, but wasn't built blind to any. Growth counted, self-limited or not, at any temperature that the paper tried, unless one foreign solid stayed favoured. The figures are rev-vdW-DF2's. Its new cases are too few for a pass. Of 6 processes that grew the metal, it grew it in 3, but all of those are just old cases with one more dose. In 6 that grew an oxide or a nitride, it grew no metal, but nothing else either. For 7 precursors, its temperatures of decomposition were a mean 219 K from the published ones (42% of the absolute temperature; +162 K with its sign), or 120 K (23%; +40 K) if their carbon can become graphite, against 85 K for guessing their median. Many of the published ones are only upper bounds, and one is disputed. On the old cases, which are no test of the changes, it grew the metal in 19 of the 24 that did (RPBE in 4, and rev-vdW-DF2 in 2 if every adsorbate crowds every other), and wrongly in 3 of the 11 that didn't. It was off by 78 K (16%; +58 K) in 18 lowest reported temperatures of growth, against 47 K for guessing, and by 267 K (50%; +255 K) in 8 of decomposition, or 126 K (24%; +37 K) with graphite, against 86 K. Temperatures outside 50 to 650 °C count as those ends, and without graphite 9 of the 15 precursors didn't decompose below 650 °C. Most of the processes that grew the metal burn the ligands of Ru, Rh or Ir, and none confirms the model's growth from a chloride, or of a silicide or an aluminide. The model also missed our pass mark on published processes for Co, Cu, Ni, Pt, W and four nitrides, with no silicide or aluminide among them. They were listed beforehand, but the model was then changed after runs on closely related cycles, and a few weren't calculated. In rev-vdW-DF2 it grew the metal in 13 of 15 that did (7 if every adsorbate crowds every other, and 4 in RPBE), though two of those were only a Cu precursor's own decomposition. The count stayed at 13 until more of nitrogen's steps were added, which made it 14, but that came after these results had been seen, so the gain is no test. It grew the metal in just 2 of 12 more that had been set aside as poorer tests. It grew a conducting nitride in 2 of 10 that did, and only from 450 °C. Of 28 that gave an oxide, another nitride or nothing, it wrongly grew the conductor in 11 (4 with that crowding), and nothing in 14. With O₂ or O₃ as the only co-reactant, all 12 processes of Co, Cu, Ni and W really gave oxides, but it gave the metal in 7. It was off by a mean 122 K (23% of the absolute temperature; +89 K with its sign) in 11 lowest reported temperatures of growth, most of all on the nitrides, against 79 K for guessing their median. In 11 temperatures of decomposition, many only bounds and none on Cu or Ni, it was off by 264 K (51%; +264 K), or 135 K (26%; +84 K) with graphite, against 66 K. Those figures count as 650 °C the 2 that didn't grow below that, and the 7 that didn't decompose (1 with graphite)."], "members": [{"member": "Rh(100)", "note": "With shared crowding, 748 K. The cycles already deposit from 598 K in r²SCAN+rVV10 (solid C) and 648 K in optB88-vdW (solid C), and only the favouring of that solid keeps this from counting. How much of it would form wasn't calculated. At 400 °C rev-vdW-DF2 favours solid C after Rh(hfac)(CO)2, by 0.57 eV an atom. The model keeps such atoms on top, for another dose to remove, so a real film may be less pure, or that solid. The precursor's carbon has no sink in the model's main runs, so any that stays shuts the face, and limits the growth by assumption. A lack of deposition by the precursor alone, or a window's upper end, is therefore no sign that it's stable. In the other limit, if its carbon can also become graphite with no barrier, which may be too easy, the precursor alone still stops up to 650 °C in rev-vdW-DF2. Other residues, or fragments that don't reach bare C, can still shut the face, so that is no sign of stability either. At 350 to 375 °C in optB88-vdW; 375 °C in RPBE the cycles don't settle, but swing, and their mean is given. Such swings need the model's uniform layer, and may not be real.", "rev-vdW-DF2": 648.0, "r²SCAN+rVV10": 673.0, "optB88-vdW": 698.0, "RPBE": 723.0}, {"member": "Rh(111)", "note": "With shared crowding, 723 K. The cycles already deposit from 448 K in rev-vdW-DF2 (solid C), 548 K in r²SCAN+rVV10 (solid C) and 448 K in optB88-vdW (solid C), and only the favouring of that solid keeps this from counting. How much of it would form wasn't calculated. At 350 °C rev-vdW-DF2 favours solid RhF3 after Rh(hfac)(CO)2, by 0.03 eV an atom. The model keeps such atoms on top, for another dose to remove, so a real film may be less pure, or that solid. The precursor's carbon has no sink in the model's main runs, so any that stays shuts the face, and limits the growth by assumption. A lack of deposition by the precursor alone, or a window's upper end, is therefore no sign that it's stable. In the other limit, if its carbon can also become graphite with no barrier, which may be too easy, the precursor alone still stops up to 650 °C in rev-vdW-DF2. Other residues, or fragments that don't reach bare C, can still shut the face, so that is no sign of stability either. At 325 °C in RPBE the cycles don't settle, but swing, and their mean is given. Such swings need the model's uniform layer, and may not be real.", "rev-vdW-DF2": 573.0, "r²SCAN+rVV10": 598.0, "optB88-vdW": 573.0, "RPBE": 598.0}, {"member": "Rh(211)", "note": "With shared crowding, 623 K. The cycles already deposit from 473 K in rev-vdW-DF2 (solid C), 523 K in r²SCAN+rVV10 (solid C), 448 K in optB88-vdW (solid C) and 423 K in RPBE (solid C), and only the favouring of that solid keeps this from counting. How much of it would form wasn't calculated. At 325 °C rev-vdW-DF2 favours solid C after Rh(hfac)(CO)2, by 0.82 eV an atom. The model keeps such atoms on top, for another dose to remove, so a real film may be less pure, or that solid. In the model all sites are alike, and each fragment and top has the best place that was found, so on this face every site can act as the step's edge, and the terraces have no paths of their own. As the precursor lands, a ligand already lets go of much of its hold on the metal, so its binding includes that, and its first barriers aren't those of the whole molecule. Whether a search finds such a form is partly chance, and can make similar precursors' binding differ by over 2 eV. The precursor's carbon has no sink in the model's main runs, so any that stays shuts the face, and limits the growth by assumption. A lack of deposition by the precursor alone, or a window's upper end, is therefore no sign that it's stable. In the other limit, if its carbon can also become graphite with no barrier, which may be too easy, the precursor alone still stops up to 650 °C in rev-vdW-DF2. Other residues, or fragments that don't reach bare C, can still shut the face, so that is no sign of stability either.", "rev-vdW-DF2": 523.0, "r²SCAN+rVV10": 548.0, "optB88-vdW": 498.0, "RPBE": 523.0}], "agreement": {"margin": 25.0, "all methods but RPBE": {"on_each_member's_sign": {"agree": 3, "disagree": 0}, "on_each_pair's_order": {"agree": 3, "disagree": 0}}, "all methods": {"on_each_member's_sign": {"agree": 3, "disagree": 0}, "on_each_pair's_order": {"agree": 3, "disagree": 0}}, "r²SCAN+rVV10 against rev-vdW-DF2": {"on_each_member's_sign": {"agree": 3, "disagree": 0}, "on_each_pair's_order": {"agree": 3, "disagree": 0}, "mean_difference": 25.0, "mean_absolute_difference_as_percent_of_the_mean_size": 4.3, "mean_absolute_difference_in_changes_between_members_as_percent_of_their_mean_size": 0.0}, "optB88-vdW against rev-vdW-DF2": {"on_each_member's_sign": {"agree": 3, "disagree": 0}, "on_each_pair's_order": {"agree": 3, "disagree": 0}, "mean_difference": 8.33, "mean_absolute_difference_as_percent_of_the_mean_size": 4.3, "mean_absolute_difference_in_changes_between_members_as_percent_of_their_mean_size": 60.0}, "RPBE against rev-vdW-DF2": {"on_each_member's_sign": {"agree": 3, "disagree": 0}, "on_each_pair's_order": {"agree": 3, "disagree": 0}, "mean_difference": 33.3, "mean_absolute_difference_as_percent_of_the_mean_size": 5.7, "mean_absolute_difference_in_changes_between_members_as_percent_of_their_mean_size": 60.0}}}, {"quantity": "the lowest temperature at which one dose of the precursor by itself leaves a C atom a nm² in broken ligands, in K", "methods_and_checks": ["Our own mean-field simulations of thermal ALD on one face of the film, every 25 °C from 50 to 650 °C, with rate constants from plane-wave DFT: rev-vdW-DF2's structures and vibrations, and each functional's single points. Doses are 10 Pa of the precursor for 2 s and 100 Pa of each co-reactant for 10 s. optB88-vdW is close kin to rev-vdW-DF2, and RPBE has no dispersion, which can give a molecule a false barrier to landing. The model has only the film's own surface and buries free carbon only where a quantity says so, so it can miss the decomposition that ends a real window. It assumes that by-products never return, so that an uphill cycle can run, that a dose of Si or B limits itself, and that just one layer of a compound film can react in a cycle, and mixes freely. It also assumes that H and a co-reactant's own species don't crowd the precursor's, though in DFT's layers they do. Many windows rest on that, so a note gives rev-vdW-DF2's value with shared crowding where it differs. Each cycle has its own list of steps, whose choice can change a carbon-bearing precursor's growth hundreds of times, and decide whether there is any. A full layer can jam, since a step's products need their whole size in it, which can give a false lack of growth. Growth can be very sensitive to those sizes: making one residue 7% smaller cut one cycle's a hundredfold, and giving fragments that differ only in H their own sizes, in place of one, moved some onsets by over 200 K, in several functionals alike. Growth counts as the film's where it's near its composition, the precursor doesn't go on depositing with its residues, and no one foreign solid stays favoured, with over one atom a nm² of its foreign elements on the face, through all the doses (in unlimited growth, the precursor's) of the last cycle, or of most of the last ones where they swing. One usually is after some dose, so a real film may be impure. Growth doesn't count as self-limited where a longer dose of the precursor, or of a co-reactant with Al or Zn, was found to raise the deposit steeply, to several layers. All four functionals put every checked deposition from a halide, a carbonyl or RuO4 too far uphill, by about half of its enthalpy's mean size, so a lack of growth, or etching, may be false even where they agree. This model missed our pass mark against published processes (70% of each outcome right, and temperatures within 50 K, better than guessing their median and 75% in order). So did an earlier version, whose cases guided its changes. It ran at its own doses, on flat faces, and is fitted to no case, but wasn't built blind to any. Growth counted, self-limited or not, at any temperature that the paper tried, unless one foreign solid stayed favoured. The figures are rev-vdW-DF2's. Its new cases are too few for a pass. Of 6 processes that grew the metal, it grew it in 3, but all of those are just old cases with one more dose. In 6 that grew an oxide or a nitride, it grew no metal, but nothing else either. For 7 precursors, its temperatures of decomposition were a mean 219 K from the published ones (42% of the absolute temperature; +162 K with its sign), or 120 K (23%; +40 K) if their carbon can become graphite, against 85 K for guessing their median. Many of the published ones are only upper bounds, and one is disputed. On the old cases, which are no test of the changes, it grew the metal in 19 of the 24 that did (RPBE in 4, and rev-vdW-DF2 in 2 if every adsorbate crowds every other), and wrongly in 3 of the 11 that didn't. It was off by 78 K (16%; +58 K) in 18 lowest reported temperatures of growth, against 47 K for guessing, and by 267 K (50%; +255 K) in 8 of decomposition, or 126 K (24%; +37 K) with graphite, against 86 K. Temperatures outside 50 to 650 °C count as those ends, and without graphite 9 of the 15 precursors didn't decompose below 650 °C. Most of the processes that grew the metal burn the ligands of Ru, Rh or Ir, and none confirms the model's growth from a chloride, or of a silicide or an aluminide. The model also missed our pass mark on published processes for Co, Cu, Ni, Pt, W and four nitrides, with no silicide or aluminide among them. They were listed beforehand, but the model was then changed after runs on closely related cycles, and a few weren't calculated. In rev-vdW-DF2 it grew the metal in 13 of 15 that did (7 if every adsorbate crowds every other, and 4 in RPBE), though two of those were only a Cu precursor's own decomposition. The count stayed at 13 until more of nitrogen's steps were added, which made it 14, but that came after these results had been seen, so the gain is no test. It grew the metal in just 2 of 12 more that had been set aside as poorer tests. It grew a conducting nitride in 2 of 10 that did, and only from 450 °C. Of 28 that gave an oxide, another nitride or nothing, it wrongly grew the conductor in 11 (4 with that crowding), and nothing in 14. With O₂ or O₃ as the only co-reactant, all 12 processes of Co, Cu, Ni and W really gave oxides, but it gave the metal in 7. It was off by a mean 122 K (23% of the absolute temperature; +89 K with its sign) in 11 lowest reported temperatures of growth, most of all on the nitrides, against 79 K for guessing their median. In 11 temperatures of decomposition, many only bounds and none on Cu or Ni, it was off by 264 K (51%; +264 K), or 135 K (26%; +84 K) with graphite, against 66 K. Those figures count as 650 °C the 2 that didn't grow below that, and the 7 that didn't decompose (1 with graphite)."], "members": [{"member": "Rh(100)", "note": "Perhaps lower in rev-vdW-DF2, r²SCAN+rVV10, optB88-vdW and RPBE. The precursor's carbon has no sink in the model's main runs, so any that stays shuts the face, and limits the growth by assumption. A lack of deposition by the precursor alone, or a window's upper end, is therefore no sign that it's stable. In the other limit, if its carbon can also become graphite with no barrier, which may be too easy, the precursor alone still stops up to 650 °C in rev-vdW-DF2. Other residues, or fragments that don't reach bare C, can still shut the face, so that is no sign of stability either.", "rev-vdW-DF2": 323.0, "r²SCAN+rVV10": 323.0, "optB88-vdW": 323.0, "RPBE": 323.0}, {"member": "Rh(111)", "note": "Perhaps lower in rev-vdW-DF2 and optB88-vdW. The precursor's carbon has no sink in the model's main runs, so any that stays shuts the face, and limits the growth by assumption. A lack of deposition by the precursor alone, or a window's upper end, is therefore no sign that it's stable. In the other limit, if its carbon can also become graphite with no barrier, which may be too easy, the precursor alone still stops up to 650 °C in rev-vdW-DF2. Other residues, or fragments that don't reach bare C, can still shut the face, so that is no sign of stability either.", "rev-vdW-DF2": 323.0, "r²SCAN+rVV10": 348.0, "optB88-vdW": 323.0, "RPBE": 498.0}, {"member": "Rh(211)", "note": "Perhaps lower in rev-vdW-DF2, r²SCAN+rVV10, optB88-vdW and RPBE. In the model all sites are alike, and each fragment and top has the best place that was found, so on this face every site can act as the step's edge, and the terraces have no paths of their own. As the precursor lands, a ligand already lets go of much of its hold on the metal, so its binding includes that, and its first barriers aren't those of the whole molecule. Whether a search finds such a form is partly chance, and can make similar precursors' binding differ by over 2 eV. The precursor's carbon has no sink in the model's main runs, so any that stays shuts the face, and limits the growth by assumption. A lack of deposition by the precursor alone, or a window's upper end, is therefore no sign that it's stable. In the other limit, if its carbon can also become graphite with no barrier, which may be too easy, the precursor alone still stops up to 650 °C in rev-vdW-DF2. Other residues, or fragments that don't reach bare C, can still shut the face, so that is no sign of stability either.", "rev-vdW-DF2": 323.0, "r²SCAN+rVV10": 323.0, "optB88-vdW": 323.0, "RPBE": 323.0}], "agreement": {"margin": 25.0, "all methods but RPBE": {"on_each_member's_sign": {"agree": 3, "disagree": 0}, "on_each_pair's_order": {"agree": 0, "disagree": 0, "too_close_to_tell": 3}}, "all methods": {"on_each_member's_sign": {"agree": 3, "disagree": 0}, "on_each_pair's_order": {"agree": 0, "disagree": 0, "too_close_to_tell": 3}}, "r²SCAN+rVV10 against rev-vdW-DF2": {"on_each_member's_sign": {"agree": 3, "disagree": 0}, "on_each_pair's_order": {"agree": 0, "disagree": 0, "too_close_to_tell": 3}, "mean_difference": 8.33, "mean_absolute_difference_as_percent_of_the_mean_size": 2.6, "mean_absolute_difference_in_changes_between_members_as_percent_of_their_mean_size": null}, "optB88-vdW against rev-vdW-DF2": {"on_each_member's_sign": {"agree": 3, "disagree": 0}, "on_each_pair's_order": {"agree": 0, "disagree": 0, "too_close_to_tell": 3}, "mean_difference": 0.0, "mean_absolute_difference_as_percent_of_the_mean_size": 0.0, "mean_absolute_difference_in_changes_between_members_as_percent_of_their_mean_size": null}, "RPBE against rev-vdW-DF2": {"on_each_member's_sign": {"agree": 3, "disagree": 0}, "on_each_pair's_order": {"agree": 0, "disagree": 0, "too_close_to_tell": 3}, "mean_difference": 58.3, "mean_absolute_difference_as_percent_of_the_mean_size": 18.1, "mean_absolute_difference_in_changes_between_members_as_percent_of_their_mean_size": null}}}, {"quantity": "the width of the film's window of self-limited growth up to 400 °C, in K (25 for each temperature in it)", "methods_and_checks": ["Our own mean-field simulations of thermal ALD on one face of the film, every 25 °C from 50 to 650 °C, with rate constants from plane-wave DFT: rev-vdW-DF2's structures and vibrations, and each functional's single points. Doses are 10 Pa of the precursor for 2 s and 100 Pa of each co-reactant for 10 s. optB88-vdW is close kin to rev-vdW-DF2, and RPBE has no dispersion, which can give a molecule a false barrier to landing. The model has only the film's own surface and buries free carbon only where a quantity says so, so it can miss the decomposition that ends a real window. It assumes that by-products never return, so that an uphill cycle can run, that a dose of Si or B limits itself, and that just one layer of a compound film can react in a cycle, and mixes freely. It also assumes that H and a co-reactant's own species don't crowd the precursor's, though in DFT's layers they do. Many windows rest on that, so a note gives rev-vdW-DF2's value with shared crowding where it differs. Each cycle has its own list of steps, whose choice can change a carbon-bearing precursor's growth hundreds of times, and decide whether there is any. A full layer can jam, since a step's products need their whole size in it, which can give a false lack of growth. Growth can be very sensitive to those sizes: making one residue 7% smaller cut one cycle's a hundredfold, and giving fragments that differ only in H their own sizes, in place of one, moved some onsets by over 200 K, in several functionals alike. Growth counts as the film's where it's near its composition, the precursor doesn't go on depositing with its residues, and no one foreign solid stays favoured, with over one atom a nm² of its foreign elements on the face, through all the doses (in unlimited growth, the precursor's) of the last cycle, or of most of the last ones where they swing. One usually is after some dose, so a real film may be impure. Growth doesn't count as self-limited where a longer dose of the precursor, or of a co-reactant with Al or Zn, was found to raise the deposit steeply, to several layers. All four functionals put every checked deposition from a halide, a carbonyl or RuO4 too far uphill, by about half of its enthalpy's mean size, so a lack of growth, or etching, may be false even where they agree. This model missed our pass mark against published processes (70% of each outcome right, and temperatures within 50 K, better than guessing their median and 75% in order). So did an earlier version, whose cases guided its changes. It ran at its own doses, on flat faces, and is fitted to no case, but wasn't built blind to any. Growth counted, self-limited or not, at any temperature that the paper tried, unless one foreign solid stayed favoured. The figures are rev-vdW-DF2's. Its new cases are too few for a pass. Of 6 processes that grew the metal, it grew it in 3, but all of those are just old cases with one more dose. In 6 that grew an oxide or a nitride, it grew no metal, but nothing else either. For 7 precursors, its temperatures of decomposition were a mean 219 K from the published ones (42% of the absolute temperature; +162 K with its sign), or 120 K (23%; +40 K) if their carbon can become graphite, against 85 K for guessing their median. Many of the published ones are only upper bounds, and one is disputed. On the old cases, which are no test of the changes, it grew the metal in 19 of the 24 that did (RPBE in 4, and rev-vdW-DF2 in 2 if every adsorbate crowds every other), and wrongly in 3 of the 11 that didn't. It was off by 78 K (16%; +58 K) in 18 lowest reported temperatures of growth, against 47 K for guessing, and by 267 K (50%; +255 K) in 8 of decomposition, or 126 K (24%; +37 K) with graphite, against 86 K. Temperatures outside 50 to 650 °C count as those ends, and without graphite 9 of the 15 precursors didn't decompose below 650 °C. Most of the processes that grew the metal burn the ligands of Ru, Rh or Ir, and none confirms the model's growth from a chloride, or of a silicide or an aluminide. The model also missed our pass mark on published processes for Co, Cu, Ni, Pt, W and four nitrides, with no silicide or aluminide among them. They were listed beforehand, but the model was then changed after runs on closely related cycles, and a few weren't calculated. In rev-vdW-DF2 it grew the metal in 13 of 15 that did (7 if every adsorbate crowds every other, and 4 in RPBE), though two of those were only a Cu precursor's own decomposition. The count stayed at 13 until more of nitrogen's steps were added, which made it 14, but that came after these results had been seen, so the gain is no test. It grew the metal in just 2 of 12 more that had been set aside as poorer tests. It grew a conducting nitride in 2 of 10 that did, and only from 450 °C. Of 28 that gave an oxide, another nitride or nothing, it wrongly grew the conductor in 11 (4 with that crowding), and nothing in 14. With O₂ or O₃ as the only co-reactant, all 12 processes of Co, Cu, Ni and W really gave oxides, but it gave the metal in 7. It was off by a mean 122 K (23% of the absolute temperature; +89 K with its sign) in 11 lowest reported temperatures of growth, most of all on the nitrides, against 79 K for guessing their median. In 11 temperatures of decomposition, many only bounds and none on Cu or Ni, it was off by 264 K (51%; +264 K), or 135 K (26%; +84 K) with graphite, against 66 K. Those figures count as 650 °C the 2 that didn't grow below that, and the 7 that didn't decompose (1 with graphite)."], "members": [{"member": "Rh(100)", "note": "With shared crowding, 0 K. At 400 °C rev-vdW-DF2 favours solid C after Rh(hfac)(CO)2, by 0.57 eV an atom. The model keeps such atoms on top, for another dose to remove, so a real film may be less pure, or that solid. The precursor's carbon has no sink in the model's main runs, so any that stays shuts the face, and limits the growth by assumption. A lack of deposition by the precursor alone, or a window's upper end, is therefore no sign that it's stable. In the other limit, if its carbon can also become graphite with no barrier, which may be too easy, the precursor alone still stops up to 650 °C in rev-vdW-DF2. Other residues, or fragments that don't reach bare C, can still shut the face, so that is no sign of stability either. At 350 to 375 °C in optB88-vdW; 375 °C in RPBE the cycles don't settle, but swing, and their mean is given. Such swings need the model's uniform layer, and may not be real.", "rev-vdW-DF2": 50.0, "r²SCAN+rVV10": 25.0, "optB88-vdW": 0.0, "RPBE": 0.0}, {"member": "Rh(111)", "note": "With shared crowding, 0 K. At 350 °C rev-vdW-DF2 favours solid RhF3 after Rh(hfac)(CO)2, by 0.03 eV an atom. The model keeps such atoms on top, for another dose to remove, so a real film may be less pure, or that solid. The precursor's carbon has no sink in the model's main runs, so any that stays shuts the face, and limits the growth by assumption. A lack of deposition by the precursor alone, or a window's upper end, is therefore no sign that it's stable. In the other limit, if its carbon can also become graphite with no barrier, which may be too easy, the precursor alone still stops up to 650 °C in rev-vdW-DF2. Other residues, or fragments that don't reach bare C, can still shut the face, so that is no sign of stability either. At 325 °C in RPBE the cycles don't settle, but swing, and their mean is given. Such swings need the model's uniform layer, and may not be real.", "rev-vdW-DF2": 125.0, "r²SCAN+rVV10": 100.0, "optB88-vdW": 125.0, "RPBE": 100.0}, {"member": "Rh(211)", "note": "With shared crowding, 75 K. At 325 °C rev-vdW-DF2 favours solid C after Rh(hfac)(CO)2, by 0.82 eV an atom. The model keeps such atoms on top, for another dose to remove, so a real film may be less pure, or that solid. In the model all sites are alike, and each fragment and top has the best place that was found, so on this face every site can act as the step's edge, and the terraces have no paths of their own. As the precursor lands, a ligand already lets go of much of its hold on the metal, so its binding includes that, and its first barriers aren't those of the whole molecule. Whether a search finds such a form is partly chance, and can make similar precursors' binding differ by over 2 eV. The precursor's carbon has no sink in the model's main runs, so any that stays shuts the face, and limits the growth by assumption. A lack of deposition by the precursor alone, or a window's upper end, is therefore no sign that it's stable. In the other limit, if its carbon can also become graphite with no barrier, which may be too easy, the precursor alone still stops up to 650 °C in rev-vdW-DF2. Other residues, or fragments that don't reach bare C, can still shut the face, so that is no sign of stability either.", "rev-vdW-DF2": 175.0, "r²SCAN+rVV10": 150.0, "optB88-vdW": 200.0, "RPBE": 175.0}], "agreement": {"margin": 25.0, "all methods but RPBE": {"on_each_member's_sign": {"agree": 2, "disagree": 0, "too_close_to_tell": 1}, "on_each_pair's_order": {"agree": 3, "disagree": 0}}, "all methods": {"on_each_member's_sign": {"agree": 2, "disagree": 0, "too_close_to_tell": 1}, "on_each_pair's_order": {"agree": 3, "disagree": 0}}, "r²SCAN+rVV10 against rev-vdW-DF2": {"on_each_member's_sign": {"agree": 2, "disagree": 0, "too_close_to_tell": 1}, "on_each_pair's_order": {"agree": 3, "disagree": 0}, "mean_difference": -25.0, "mean_absolute_difference_as_percent_of_the_mean_size": 21.4, "mean_absolute_difference_in_changes_between_members_as_percent_of_their_mean_size": 0.0}, "optB88-vdW against rev-vdW-DF2": {"on_each_member's_sign": {"agree": 2, "disagree": 0, "too_close_to_tell": 1}, "on_each_pair's_order": {"agree": 3, "disagree": 0}, "mean_difference": -8.33, "mean_absolute_difference_as_percent_of_the_mean_size": 21.4, "mean_absolute_difference_in_changes_between_members_as_percent_of_their_mean_size": 60.0}, "RPBE against rev-vdW-DF2": {"on_each_member's_sign": {"agree": 2, "disagree": 0, "too_close_to_tell": 1}, "on_each_pair's_order": {"agree": 3, "disagree": 0}, "mean_difference": -25.0, "mean_absolute_difference_as_percent_of_the_mean_size": 21.4, "mean_absolute_difference_in_changes_between_members_as_percent_of_their_mean_size": 40.0}}}]}